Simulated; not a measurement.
{"material": "P-3m1 Ni₂In₃(0001) on P6₃/mmc WS₂(0001)", "family": "metals on semiconductors and insulators", "design": {"substrate": "WS2", "film": "Ni2In3", "fit": 1}, "method": "One abrupt interface between two stoichiometric slabs in vacuum, at 0 K, with the film strained to the substrate. Indices are on the axes of each space group's standard setting. Each crystal was relaxed beforehand in r²SCAN+rVV10 in VASP. The learned potential PET-MAD ranked its faces and endings, and with D3 chose the arrangement, and but for magnetic metals and some other magnets set the film's thinning and inner displacements and each slab's far face, which DFT holds as they are. r²SCAN+rVV10 in our DFT code (PAW, 480 eV, dipole correction) relaxed up to 6 Å on each side of the interface, and the same atoms of each slab alone, for up to three pairs of endings. The values are those of the pair with the highest work of separation less the cost of its two cuts, which is the potential's less what the bare slabs gain in DFT. Band edges are those of the unstrained bulk crystals in HSE06, plus any spin–orbit shift from r²SCAN in VASP, lined up by the atoms' potentials in each slab's middle, and followed to the interface along any field there.", "check_against_measurements": {"summary": "The barriers were compared with published measurements on 249 pairs, whatever face was measured and with a pair's two barriers related by its measured gap, and were 0.45 eV off for electrons and 0.53 for holes (root mean square), with the largest misses on wide gaps. Their differences between two substrates under one metal beat predicting none, though for electrons only narrowly without the gaps of over 5 eV, but those between two metals on one substrate didn't: they were 0.44 eV off against 0.38, though 70% of those measured at 0.2 eV or more had the right sign. The works were compared with those of 62 pairs, mostly from liquid drops on ceramics or glass and then raised by 28% (the median by which the solid metals' calculated surface energies exceed their liquids' measured surface tensions), and were 0.76 J/m² too high on average, most of all on nitrides, SiC and diamond, and their differences were worse than predicting none (1.04 against 0.54 J/m²). The dipole is unchecked. Where two metals' barriers were calculated to differ by 0.65 eV or more, the measured difference was typically a third of that, so a ranking of metals is the calculation's, and may not hold in real contacts. The 25 electron barriers that were calculated at 0.6 eV or less, with 1.5 eV or more for holes, were 0.5 eV too low on average. About a fifth of the library was added after this comparison: most of its magnets, ordered alloys and semimetals, every crystal of over 24 atoms, and those with Pr, Nd or a noble gas. Eleven electron barriers with those metals, seven of them Cr's, were then 0.77 eV off, or 0.43 without Cr on BN, which was 2.2 eV too low. Three more were stopped unfinished.", "properties": {"electron barrier": {"bar": "missed, with an error in a change of substrate of 0.63 eV, against a bar of 0.40 and 1.31 for predicting no change", "least_change_taken_as_resolved": "0.65 eV"}, "hole barrier": {"bar": "missed, with an error in a change of substrate of 0.80 eV, against a bar of 0.40 and 1.71 for predicting no change", "least_change_taken_as_resolved": "0.8 eV"}}, "failed": {"a barrier's change between two metals on one substrate": "an error of 0.44 eV, against a bar of 0.40 and 0.38 for predicting no change", "work of separation": "an error in a change of 1.04 J/m², against a bar of 0.45 and 0.54 for predicting no change"}}, "known_limit": "Against measurements of liquid metals on crystals with a gap, this method's works of separation did worse than predicting no change. They are those of ideal, clean faces, and can be many times the measured ones, above all on diamond, SiC and nitrides.", "warnings": ["Nothing tests how far the two crystals would react in time, or whether this interface could be grown. Other faces, endings or oxygen contents can give very different values."], "substrate": {"formula": "WS2", "space_group": "P6_3/mmc", "lattice_lengths_A": [3.167, 3.167, 12.419], "face": "(0001)", "cells_in_the_ending": 1, "outer_planes_before_relaxing": "S, W at 1.6 Å", "on_the_relaxed_bare_face": "each element's outermost atom lies at a depth of 0.0 Å for S and 1.6 Å for W", "hse06_gap_eV": 1.5, "r2scan_rvv10_gap_without_spin_orbit_coupling_eV": 1.11, "spin_orbit_coupling_included": true, "bare_ionisation_energy_eV": 5.46, "bare_electron_affinity_eV": 3.95}, "film": {"formula": "Ni2In3", "space_group": "P-3m1", "lattice_lengths_A": [4.377, 4.377, 5.264], "face": "(0001)", "cells_in_the_ending": 1, "outer_planes_before_relaxing": "In, Ni at 1.1 Å, In at 1.9 Å, Ni at 2.6 Å", "on_the_relaxed_bare_face": "each element's outermost atom lies at a depth of 0.0 Å for In and 1.1 Å for Ni", "note": "The lattice lengths are the unstrained crystal's, and the bare levels the strained film's.", "bare_work_function_eV": 4.16}, "fit": "4 cells of Ni₂In₃(0001) on 7 of WS₂(0001), with [2-1-10] along [5-4-10], in 60.8 Å² and 144 atoms; the film is strained by −4.3% and −4.3% in the plane and +3.7% along its normal", "values": {"electron_barrier_eV": 0.43, "hole_barrier_eV": 1.07, "work_of_separation_J_per_m2": 0.43, "shortest_distance_across_A": 2.86, "interface_dipole_eV": -0.22}, "standard_errors": {}, "definitions": {"electron_barrier_eV": "The substrate's conduction edge less the Fermi level.", "hole_barrier_eV": "The Fermi level less the substrate's valence edge.", "work_of_separation_J_per_m2": "The energy to part the interface into two relaxed slabs, with the film still strained.", "shortest_distance_across_A": "The shortest distance between an atom of the substrate and one of the film.", "interface_dipole_eV": "How far joining raises the film's levels against the substrate's, from where a common vacuum level puts them."}, "search": ["the learned potential PET-MAD, with D3's dispersion, relaxed 32 placings, and has a work of separation of 0.72 J/m² for this one", "WS₂ ends, before relaxing and in one cell of its face, in S, W at 1.6 Å", "Ni₂In₃ ends, before relaxing and in one cell of its face, in In, Ni at 1.1 Å, In at 1.9 Å, Ni at 2.6 Å"], "other_endings": [], "bonding": "shortest distance across 2.86 Å (In–S, the film's atom first); contacts within 1.17 times their covalent radii and 0.7 Å of both atoms' shortest: In–S 1.6 per nm² at 2.86 Å", "structure": {"cell_A": [[-1.584, 8.229, 0.0], [-6.335, -5.486, 0.0], [0.0, 0.0, 53.76]], "symbols": "S W S S W S S W S S W S S W S S W S S W S S W S S W S S W S S W S S W S S W S S W S S W S S W S S W S S W S S W S S W S S W S S W S S W S S W S S W S S W S S W S S W S In Ni In Ni In In Ni In Ni In In Ni In Ni In In Ni In Ni In In Ni In Ni In In Ni In Ni In In Ni In Ni In In Ni In Ni In In Ni In Ni In In Ni In Ni In In Ni In Ni In In Ni In Ni In", "substrate_atoms": 84, "positions_from_the_learned_potential_A": [[-3.17, -1.83, 7.3], [-4.75, -0.92, 8.86], [-3.17, -1.83, 10.42], [-4.75, -0.91, 13.47], [-3.17, -1.83, 15.03], [-4.75, -0.91, 16.6], [-3.17, -1.83, 19.68], [-4.75, -0.91, 21.24], [-3.17, -1.83, 22.8], [-4.76, -0.92, 25.86], [-3.17, -1.82, 27.42], [-4.74, -0.92, 28.98], [-4.75, 0.91, 7.3], [-6.34, 1.83, 8.86], [-4.75, 0.91, 10.42], [-6.33, 1.83, 13.47], [-4.75, 0.91, 15.03], [-6.33, 1.83, 16.6], [-4.75, 0.91, 19.68], [-6.33, 1.83, 21.24], [-4.75, 0.91, 22.8], [-6.34, 1.84, 25.86], [-4.76, 0.92, 27.42], [-6.33, 1.83, 29.0], [-1.58, 0.91, 7.3], [-3.17, 1.83, 8.86], [-1.58, 0.91, 10.42], [-3.17, 1.83, 13.47], [-1.58, 0.91, 15.03], [-3.17, 1.83, 16.6], [-1.58, 0.91, 19.68], [-3.17, 1.83, 21.24], [-1.58, 0.91, 22.8], [-3.17, 1.84, 25.86], [-1.59, 0.92, 27.42], [-3.18, 1.83, 28.98], [-3.17, 3.66, 7.3], [-4.75, 4.57, 8.86], [-3.17, 3.66, 10.42], [-4.75, 4.57, 13.47], [-3.17, 3.66, 15.03], [-4.75, 4.57, 16.6], [-3.17, 3.66, 19.68], [-4.75, 4.57, 21.24], [-3.17, 3.66, 22.8], [-4.76, 4.57, 25.86], [-3.18, 3.66, 27.43], [-4.76, 4.59, 29.0], [-6.33, 3.66, 7.3], [-6.34, -3.66, 8.86], [-6.33, 3.66, 10.42], [-6.33, -3.66, 13.47], [-6.33, 3.66, 15.03], [-6.33, -3.66, 16.6], [-6.33, 3.66, 19.68], [-6.33, -3.66, 21.24], [-6.33, 3.66, 22.8], [-6.33, -3.65, 25.86], [-6.34, 3.66, 27.44], [-6.35, -3.66, 28.99], [-6.33, -1.83, 7.3], [-1.58, 4.57, 8.86], [-6.33, -1.83, 10.42], [-1.58, 4.57, 13.47], [-6.33, -1.83, 15.03], [-1.58, 4.57, 16.6], [-6.33, -1.83, 19.68], [-1.58, 4.57, 21.24], [-6.33, -1.83, 22.8], [-1.58, 4.58, 25.87], [-6.33, -1.83, 27.43], [-1.59, 4.58, 28.97], [-1.58, 6.4, 7.3], [-1.58, -0.92, 8.86], [-1.58, 6.4, 10.42], [-1.58, -0.91, 13.47], [-1.58, 6.4, 15.03], [-1.58, -0.91, 16.6], [-1.58, 6.4, 19.68], [-1.58, -0.91, 21.24], [-1.58, 6.4, 22.8], [-1.58, -0.91, 25.85], [-1.58, 6.41, 27.43], [-1.59, -0.9, 28.98], [-5.49, -0.32, 46.46], [-3.91, -2.15, 45.36], [-6.29, -2.61, 44.56], [-5.49, -0.32, 43.65], [-3.91, -2.15, 42.6], [-5.49, -0.32, 40.99], [-3.91, -2.15, 39.87], [-6.29, -2.61, 39.07], [-5.49, -0.32, 38.27], [-3.91, -2.15, 37.15], [-5.49, -0.32, 35.55], [-3.9, -2.15, 34.48], [-6.28, -2.6, 33.58], [-5.5, -0.32, 32.85], [-3.9, -2.18, 31.65], [-6.28, 3.79, 46.46], [-4.7, 1.96, 45.36], [-7.08, 1.5, 44.56], [-6.28, 3.79, 43.65], [-4.7, 1.96, 42.6], [-6.29, 3.79, 40.99], [-4.7, 1.96, 39.87], [-7.08, 1.51, 39.07], [-6.29, 3.79, 38.27], [-4.7, 1.96, 37.15], [-6.29, 3.79, 35.55], [-4.71, 1.96, 34.48], [-7.09, 1.5, 33.55], [-6.28, 3.79, 32.87], [-4.72, 1.97, 31.64], [-2.33, 2.42, 46.46], [-0.74, 0.59, 45.36], [-3.12, 0.13, 44.56], [-2.33, 2.42, 43.65], [-0.74, 0.59, 42.6], [-2.33, 2.42, 40.99], [-0.74, 0.59, 39.87], [-3.12, 0.13, 39.07], [-2.33, 2.42, 38.27], [-0.74, 0.59, 37.15], [-2.33, 2.41, 35.55], [-0.74, 0.59, 34.48], [-3.12, 0.13, 33.56], [-2.32, 2.41, 32.85], [-0.73, 0.63, 31.65], [-3.12, 6.53, 46.46], [-1.53, 4.71, 45.36], [-3.91, 4.25, 44.56], [-3.12, 6.54, 43.65], [-1.54, 4.71, 42.6], [-3.12, 6.54, 40.99], [-1.53, 4.71, 39.87], [-3.91, 4.25, 39.07], [-3.12, 6.54, 38.27], [-1.54, 4.71, 37.15], [-3.12, 6.54, 35.54], [-1.53, 4.71, 34.5], [-3.9, 4.24, 33.58], [-3.13, 6.52, 32.84], [-1.54, 4.69, 31.69]], "relaxed_positions_A": [[-3.17, -1.83, 7.3], [-4.75, -0.92, 8.86], [-3.17, -1.83, 10.42], [-4.75, -0.91, 13.47], [-3.17, -1.83, 15.03], [-4.75, -0.91, 16.6], [-3.17, -1.83, 19.68], [-4.75, -0.91, 21.24], [-3.17, -1.83, 22.8], [-4.75, -0.91, 25.84], [-3.16, -1.83, 27.4], [-4.74, -0.92, 28.97], [-4.75, 0.91, 7.3], [-6.34, 1.83, 8.86], [-4.75, 0.91, 10.42], [-6.33, 1.83, 13.47], [-4.75, 0.91, 15.03], [-6.33, 1.83, 16.6], [-4.75, 0.91, 19.68], [-6.33, 1.83, 21.24], [-4.75, 0.91, 22.8], [-6.33, 1.83, 25.85], [-4.75, 0.91, 27.41], [-6.33, 1.83, 28.99], [-1.58, 0.91, 7.3], [-3.17, 1.83, 8.86], [-1.58, 0.91, 10.42], [-3.17, 1.83, 13.47], [-1.58, 0.91, 15.03], [-3.17, 1.83, 16.6], [-1.58, 0.91, 19.68], [-3.17, 1.83, 21.24], [-1.58, 0.91, 22.8], [-3.17, 1.83, 25.84], [-1.59, 0.91, 27.4], [-3.17, 1.82, 28.97], [-3.17, 3.66, 7.3], [-4.75, 4.57, 8.86], [-3.17, 3.66, 10.42], [-4.75, 4.57, 13.47], [-3.17, 3.66, 15.03], [-4.75, 4.57, 16.6], [-3.17, 3.66, 19.68], [-4.75, 4.57, 21.24], [-3.17, 3.66, 22.8], [-4.75, 4.57, 25.85], [-3.17, 3.65, 27.41], [-4.75, 4.58, 28.98], [-6.33, 3.66, 7.3], [-6.34, -3.66, 8.86], [-6.33, 3.66, 10.42], [-6.33, -3.66, 13.47], [-6.33, 3.66, 15.03], [-6.33, -3.66, 16.6], [-6.33, 3.66, 19.68], [-6.33, -3.66, 21.24], [-6.33, 3.66, 22.8], [-6.33, -3.66, 25.85], [-6.33, 3.66, 27.42], [-6.34, -3.66, 28.98], [-6.33, -1.83, 7.3], [-1.58, 4.57, 8.86], [-6.33, -1.83, 10.42], [-1.58, 4.57, 13.47], [-6.33, -1.83, 15.03], [-1.58, 4.57, 16.6], [-6.33, -1.83, 19.68], [-1.58, 4.57, 21.24], [-6.33, -1.83, 22.8], [-1.58, 4.57, 25.85], [-6.33, -1.83, 27.41], [-1.58, 4.58, 28.97], [-1.58, 6.4, 7.3], [-1.58, -0.92, 8.86], [-1.58, 6.4, 10.42], [-1.58, -0.91, 13.47], [-1.58, 6.4, 15.03], [-1.58, -0.91, 16.6], [-1.58, 6.4, 19.68], [-1.58, -0.91, 21.24], [-1.58, 6.4, 22.8], [-1.58, -0.91, 25.84], [-1.59, 6.41, 27.41], [-1.58, -0.91, 28.97], [-5.49, -0.32, 46.59], [-3.91, -2.15, 45.49], [-6.29, -2.61, 44.68], [-5.49, -0.32, 43.77], [-3.91, -2.15, 42.73], [-5.5, -0.32, 41.12], [-3.91, -2.15, 39.99], [-6.29, -2.6, 39.19], [-5.5, -0.32, 38.4], [-3.91, -2.15, 37.27], [-5.49, -0.32, 35.64], [-3.91, -2.14, 34.58], [-6.29, -2.6, 33.71], [-5.5, -0.33, 32.92], [-3.92, -2.18, 31.82], [-6.29, 3.79, 46.59], [-4.7, 1.97, 45.49], [-7.08, 1.51, 44.68], [-6.29, 3.8, 43.77], [-4.7, 1.97, 42.73], [-6.29, 3.8, 41.12], [-4.7, 1.97, 39.99], [-7.08, 1.51, 39.19], [-6.29, 3.8, 38.4], [-4.7, 1.97, 37.27], [-6.29, 3.79, 35.65], [-4.7, 1.97, 34.58], [-7.09, 1.5, 33.71], [-6.29, 3.78, 32.96], [-4.73, 1.97, 31.82], [-2.33, 2.42, 46.59], [-0.74, 0.6, 45.49], [-3.12, 0.14, 44.68], [-2.33, 2.42, 43.77], [-0.74, 0.6, 42.73], [-2.33, 2.42, 41.12], [-0.74, 0.6, 39.99], [-3.12, 0.14, 39.19], [-2.33, 2.42, 38.4], [-0.75, 0.6, 37.27], [-2.33, 2.41, 35.64], [-0.75, 0.6, 34.58], [-3.12, 0.13, 33.68], [-2.33, 2.41, 32.92], [-0.73, 0.6, 31.82], [-3.12, 6.54, 46.59], [-1.54, 4.71, 45.49], [-3.91, 4.25, 44.68], [-3.12, 6.54, 43.77], [-1.54, 4.71, 42.73], [-3.12, 6.54, 41.12], [-1.54, 4.71, 39.99], [-3.91, 4.25, 39.19], [-3.12, 6.54, 38.4], [-1.54, 4.71, 37.27], [-3.13, 6.54, 35.64], [-1.53, 4.72, 34.59], [-3.91, 4.25, 33.71], [-3.12, 6.53, 32.91], [-1.54, 4.7, 31.83]], "largest_force_eV_per_A": 0.03}, "run_times": ["structure search with the learned potential PET-MAD and D3 (144 atoms): 210 s on 16 vCPUs (AMD EPYC).", "r²SCAN+rVV10 potentials and edges of a bulk crystal in our DFT code (6 atoms): 7 s on 16 vCPUs (AMD EPYC).", "HSE06 band edges of a bulk crystal in our DFT code (6 atoms): 10 s on 16 vCPUs (AMD EPYC).", "r²SCAN+rVV10 relaxation of a slab in our DFT code, 3 runs (60 to 144 atoms): 23 to 566 s each on 16 vCPUs (AMD EPYC, Intel Xeon).", "r²SCAN+rVV10 single point of a slab in our DFT code (144 atoms): 442 s on 60 vCPUs (Intel Xeon).", "r²SCAN+rVV10 single point of a slab in our DFT code, 2 runs (60 to 84 atoms): 124 to 201 s each on 16 vCPUs (AMD EPYC, Intel Xeon)."]}